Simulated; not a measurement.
{"reaction": "ZnH(C2H5) + SiH4 → ZnH2 + SiH3CH2CH3", "what": "Exchange of ligands in the gas: C2H5 on Zn changes places with H on the Si of SiH4.", "about": "One reaction of two uncharged molecules in the gas. The first is a precursor for atomic layer or chemical vapour deposition, a fragment of one or the product of its earlier exchanges, and the other a co-reactant, etchant, by-product or radical that it may meet. Such reactions run where doses overlap, and are only analogues of those on a surface. The reaction was listed by rule, so the same pair may react faster in another way, and its molecules may never have been made. Each is taken as a monomer, though some, such as BH3 and many of Al's, dimerise. Formulas show which atoms are joined, and no multiple bonds.", "method": {"program": "PySCF 2.15.1, in Gaussian basis sets with density fitting. Elements beyond Kr have scalar-relativistic core potentials, and lighter ones no relativity.", "search": "The learned potential OrbMol-v2 searched each molecule's shapes, conformers and spins. It sought the path from random guesses with the bonds half made, and by drawing the free molecules together, and followed each saddle down on both sides. Isomers of one complex are taken to interconvert freely.", "structures": "The lowest few forms of each molecule and the lowest path's saddles were relaxed in ωB97X-D3(BJ), in def2-TZVP with def2-SVP on C and H. So were that path's intermediates, and the reactants' complex and the deepest one where the potential binds them by over 34 kJ/mol, in one whole spin. That functional also gave the harmonic vibrations (by finite differences), the dipoles, the Mayer bond orders and the Hirshfeld charges, whose free atoms are spherical, spin-restricted Hartree–Fock ones.", "energies": "Single points on those structures in def2-TZVPD, with no counterpoise correction. ωB97M-V is the main method, and each molecule has the spin that is lowest in it. Open shells are unrestricted, and so is a singlet saddle, pair's complex or molecule with a partly filled d shell, where ωB97X-D3(BJ) finds that lower. Those states were tested for stability only in that functional, from which the others start. The d⁰ molecules of Cr, Ru and Os were tested too, unless a doubt says otherwise, but are taken as open shells only where all four functionals prefer that by 8 kJ/mol or more, since exact exchange favours it. Other singlet molecules are restricted and untested. r²SCAN has no exact exchange, and usually puts barriers too low. Spin–orbit coupling is left out, but for the levels of free O, OH and halogen atoms, which are from separate first-order PBE0 runs in our DFT code.", "CCSD(T)": "On restricted Hartree–Fock orbitals with a frozen core, in def2-TZVPP, plus MP2's change on going to def2-QZVPP. It isn't extrapolated to a complete basis. Transition metals' outer s and p shells, and the d shells of Ga to Br and In to I, are correlated in these valence bases with no counterpoise correction, which overbinds their saddles and complexes (by up to 26 kJ/mol, or 39%, in a few tests in MP2).", "thermal_terms": "Ideal gases at 1 bar, of rigid rotors with unscaled harmonic vibrations, each in one conformer. The entropy of modes under about 100 cm⁻¹ is damped by Grimme's formula. All the methods share these terms.", "rates": "Transition-state theory from the free reactants over each saddle, with Eckart's tunnelling. That is in series with their meeting, as hard spheres 5 Å across, and with the products' parting, by detailed balance with such a meeting (or for a single product, with its falling apart at kT/h). They're forward rates, in the limit of high pressure, with any complex in a steady state. An error of 10 kJ/mol changes one eightfold at 300 °C. The shared entropies' error can be tenfold too, and isn't in the spread."}, "known_errors": ["Against measurements on small molecules, ωB97M-V missed three of our five marks. Its reaction enthalpies are off by 7 kJ/mol on average (8%) in 27 cases with no transition metal, which passed, and by 20 (24%) in 14 with one, which missed. Its 16 rates of abstraction are off threefold on average, which passed. Its 12 other rates are off twentyfold, and their changes between like cases by 106%, which missed. The worst are its only two of transition metals: Ti(NMe2)4 with NH3 is ten million times too slow, for no known reason, and Fe(CO)4 with H2, which changes spin, 20,000 times too fast. Its 20 activation energies are off by 7 kJ/mol (42%), which missed. In that order CCSD(T), which lacks that Ti case, is off by 6%, 16%, elevenfold, eightfold and 21%. Four more cases have no calculated rate. Nearly all the rates are of silanes and germanes, and none is of Mo, W, Ru, Rh or Ir, nor of an exchange between centres, a silylation, an addition to an oxo or a transfer of O.", "In 47 random cases with a rate, most of them small, a separate search from other random starts gave one over ten times higher in 1 (2%), by 300,000 times, and over ten times lower in 2.", "DFT refines only the potential's lowest saddle for a stage, unless that fails. "], "molecules": {"ZnH(C2H5)": {"spin": "singlet", "reacting_bonds": ["Zn–C 1.95 Å, order 0.98"], "charges_e": ["Zn +0.41"], "dipole_D": 0.54, "symmetry_number": 1}, "SiH4": {"spin": "singlet", "reacting_bonds": ["Si–H 1.48 Å, order 0.96"], "charges_e": ["Si +0.29"], "dipole_D": 0.0, "symmetry_number": 12}, "ZnH2": {"spin": "singlet", "reacting_bonds": ["Zn–H 1.54 Å, order 0.96"], "charges_e": ["Zn +0.35"], "dipole_D": 0.0, "symmetry_number": 2}, "SiH3CH2CH3": {"spin": "singlet", "reacting_bonds": ["Si–C 1.87 Å, order 1.06"], "charges_e": ["Si +0.30"], "dipole_D": 0.87, "symmetry_number": 1}}, "reaction_enthalpy_at_298_K_kJ_mol": {"ωB97M-V": -23.2, "PW6B95-D3(BJ)": -19.5, "PBE0-D3(BJ)": -21.5, "r²SCAN-D4": -20.1, "CCSD(T)": -10.9, "range": "12.3 kJ/mol, 65% of their mean size", "signs": "agree"}, "of_which_zero_point_kJ_mol": -0.2, "reaction_entropy_at_298_K_J_mol_K": -3.9, "ωB97M-V_reaction_free_energy_at_1_bar_kJ_mol": {"100 °C": -21.7, "200 °C": -21.3, "300 °C": -21.0, "400 °C": -20.8}, "paths": [{"whole_spin": "singlet", "tries": 192, "path": "The lowest found. A lower one may exist.", "stages": [{"saddle_between": "the reactants' complex and the products' complex, by descents in DFT", "imaginary_mode_cm-1": "437i", "enthalpy_over_the_free_reactants_at_298_K_kJ_mol": {"ωB97M-V": 129.1, "PW6B95-D3(BJ)": 120.8, "PBE0-D3(BJ)": 116.1, "r²SCAN-D4": 112.8, "CCSD(T)": 122.9, "range": "16.3 kJ/mol, 14% of their mean size", "signs": "agree"}, "of_which_zero_point_kJ_mol": 5.5, "entropy_at_298_K_J_mol_K": -144.3, "parting": ["Zn–C 2.13 Å, order 0.50", "Si–H 1.66 Å, order 0.54"], "forming": ["Zn–H 1.77 Å, order 0.38", "Si–C 2.28 Å, order 0.51"], "other_bonds_between_the_two": ["Zn–Si 2.40 Å, order 0.44"], "charge_on_the_first_reactants_atoms_e": 0.1, "structure_Å": "Zn 0.00 0.00 0.00; C 1.41 1.45 0.66; H 1.20 2.40 1.19; H 1.23 1.75 -0.40; C 2.87 1.04 0.82; H 3.07 0.69 1.85; H 3.13 0.20 0.15; H 3.58 1.86 0.62; H -0.21 -0.91 -1.22; Si 0.17 0.53 2.33; H -0.91 0.59 3.38; H 0.46 -0.92 2.07; H 1.31 1.11 3.11; H -1.08 0.64 1.25"}]}], "rates": {"°C": [100, 200, 300, 400], "log10_rate_constant_cm3_per_molecule_and_s": {"ωB97M-V": [-32.0, -28.0, -25.4, -23.5], "PW6B95-D3(BJ)": [-30.8, -27.1, -24.6, -22.8], "PBE0-D3(BJ)": [-30.2, -26.6, -24.2, -22.5], "r²SCAN-D4": [-29.7, -26.2, -23.9, -22.2], "CCSD(T)": [-31.1, -27.3, -24.8, -23.0], "range": [2.3, 1.8, 1.5, 1.3]}, "ωB97M-V_log10_chance_per_collision": [-22.6, -18.7, -16.1, -14.3], "ωB97M-V_limited_at_300_°C_by": "a saddle", "ωB97M-V_tunnelling_factor_at_the_highest_saddle": [1.1, 1.1, 1.1, 1.0]}, "run_times": ["search over shapes, conformers and spins, with the learned potential OrbMol-v2, 4 runs (3 to 11 atoms): 9 to 17 s each on 4 vCPUs (AMD EPYC, Intel Xeon).", "ωB97X-D3(BJ) relaxations and vibrations, and single points in four functionals, in PySCF, 4 runs (3 to 11 atoms): 22 to 127 s each on 4 vCPUs (AMD EPYC).", "search for a reaction's path, with the learned potential OrbMol-v2, 2 runs (14 atoms): 276 to 631 s each on 16 vCPUs (AMD EPYC).", "ωB97X-D3(BJ) saddle search and vibrations, and single points in four functionals, in PySCF (14 atoms): 883 s on 8 vCPUs (AMD EPYC).", "CCSD(T) in a triple-zeta basis, and MP2 in that and a quadruple-zeta one, in PySCF (14 atoms): 1,618 s on 16 vCPUs (AMD EPYC).", "CCSD(T) in a triple-zeta basis, and MP2 in that and a quadruple-zeta one, in PySCF, 2 runs (9 to 11 atoms): 120 to 245 s each on 8 vCPUs (AMD EPYC).", "CCSD(T) in a triple-zeta basis, and MP2 in that and a quadruple-zeta one, in PySCF, 2 runs (3 to 5 atoms): 38 s each on 4 vCPUs (AMD EPYC)."]}